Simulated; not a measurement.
{"reaction": "C6H5NH2 + Si(OH)(OSiH3)3 → H2O + Si(OSiH3)3(NHC6H5)", "site": "Si(OH)(OSiH3)3 stands for a lone silanol. The surface is silica.", "what": "Exchange. It breaks H–N and Si–O, and makes H–O and Si–N.", "about": "In area-selective deposition, unwanted growth often starts at a few sites or flaws of the surface that should stay bare. This is one first reaction at such a site, of a precursor, a fragment of one, an inhibitor, a co-reactant or a by-product. The second reactant is a small molecule that stands for one site of a surface, and its other groups only cap the bonds that would go on into the solid. It's free in the gas, so it lacks the solid's stiffness, crowding and neighbouring sites, and a cap that bends round and binds can set a value or a trend. Each molecule is taken as a monomer, though some dimerise, as many of Al's do. The entropies and rates are those of two free molecules, so they don't give a chance of sticking to a surface. The reaction was listed by rule, so the same pair may react faster in another way, and its molecules may never have been made. A complex may be held by a cap, and needn't be the lowest. Formulas show which atoms were joined at the start, and no multiple bonds.", "method": {"program": "PySCF 2.15.1, in Gaussian basis sets with density fitting. Elements beyond Kr have scalar-relativistic core potentials, and lighter ones no relativity.", "search": "The learned potential OrbMol-v2 searched each molecule's shapes, conformers and spins. It sought the path from random guesses with the bonds half made, and by drawing the free molecules together, and followed each saddle down on both sides. Isomers of one complex are taken to interconvert freely.", "structures": "The lowest few forms of each molecule and the lowest path's saddles were relaxed in ωB97X-D3(BJ), in def2-TZVP with def2-SVP on C and H. So were that path's intermediates, and the reactants' complex and the deepest one where the potential binds them by over 34 kJ/mol, in one whole spin. That functional also gave the harmonic vibrations (by finite differences), the dipoles, the Mayer bond orders and the Hirshfeld charges, whose free atoms are spherical, spin-restricted Hartree–Fock ones.", "energies": "Single points on those structures in def2-TZVPD, with no counterpoise correction. ωB97M-V is the main method, and each molecule has the spin that is lowest in it. Open shells are unrestricted, and so is a singlet saddle, pair's complex or molecule with a partly filled d shell, where ωB97X-D3(BJ) finds that lower. Those states were tested for stability only in that functional, from which the others start. The d⁰ molecules of Cr, Ru and Os were tested too, unless a doubt says otherwise, but are taken as open shells only where all four functionals prefer that by 8 kJ/mol or more, since exact exchange favours it. Other singlet molecules are restricted and untested. r²SCAN has no exact exchange, and usually puts barriers too low. Spin–orbit coupling is left out, but for the levels of free O, OH and halogen atoms, which are from separate first-order PBE0 runs in our DFT code.", "thermal_terms": "Ideal gases at 1 bar, of rigid rotors with unscaled harmonic vibrations, each in one conformer. The entropy of modes under about 100 cm⁻¹ is damped by Grimme's formula. All the methods share these terms.", "rates": "Transition-state theory from the free reactants over each saddle, with Eckart's tunnelling. That is in series with their meeting, as hard spheres 5 Å across, and with the products' parting, by detailed balance with such a meeting (or for a single product, with its falling apart at kT/h). They're forward rates, in the limit of high pressure, with any complex in a steady state. An error of 10 kJ/mol changes one eightfold at 300 °C. The shared entropies' error can be tenfold too, and isn't in the spread."}, "known_errors": ["Against measurements on small molecules, ωB97M-V missed three of our five marks. Its reaction enthalpies are off by 7 kJ/mol on average (8%) in 27 cases with no transition metal, which passed, and by 20 (24%) in 14 with one, which missed. Its 16 rates of abstraction are off threefold on average, which passed. Its 12 other rates are off twentyfold, and their changes between like cases by 106%, which missed. The worst are its only two of transition metals: Ti(NMe2)4 with NH3 is ten million times too slow, for no known reason, and Fe(CO)4 with H2, which changes spin, 20,000 times too fast. Its 20 activation energies are off by 7 kJ/mol (42%), which missed. In that order CCSD(T), which lacks that Ti case, is off by 6%, 16%, elevenfold, eightfold and 21%. Four more cases have no calculated rate. Nearly all the rates are of silanes and germanes, and none is of Mo, W, Ru, Rh or Ir, nor of an exchange between centres, a silylation, an addition to an oxo or a transfer of O.", "In 47 random cases with a rate, most of them small, a separate search from other random starts gave one over ten times higher in 1 (2%), by 300,000 times, and over ten times lower in 2.", "DFT refines only the potential's lowest saddle for a stage, unless that fails. ", "No site's model was checked against a measurement on a surface. So a small difference between two sites may be chance."], "molecules": {"C6H5NH2": {"spin": "singlet", "reacting_bonds": ["H–N 1.01 Å, order 0.98"], "dipole_D": 1.51, "symmetry_number": 1}, "Si(OH)(OSiH3)3": {"spin": "singlet", "reacting_bonds": ["Si–O 1.63 Å, order 1.34"], "charges_e": ["Si +0.61"], "dipole_D": 0.85, "symmetry_number": 1}, "H2O": {"spin": "singlet", "reacting_bonds": ["H–O 0.96 Å, order 1.00"], "dipole_D": 2.05, "symmetry_number": 2}, "Si(OSiH3)3(NHC6H5)": {"spin": "singlet", "reacting_bonds": ["Si–N 1.71 Å, order 1.18"], "charges_e": ["Si +0.59"], "dipole_D": 1.38, "symmetry_number": 1}}, "reaction_enthalpy_at_298_K_kJ_mol": {"ωB97M-V": 34.1, "PW6B95-D3(BJ)": 31.8, "PBE0-D3(BJ)": 31.0, "r²SCAN-D4": 37.8, "range": "6.8 kJ/mol, 20% of their mean size", "signs": "agree"}, "of_which_zero_point_kJ_mol": -4.8, "reaction_entropy_at_298_K_J_mol_K": -48.0, "ωB97M-V_reaction_free_energy_at_1_bar_kJ_mol": {"100 °C": 52.4, "200 °C": 57.6, "300 °C": 62.9, "400 °C": 68.3}, "paths": [{"whole_spin": "singlet", "tries": 200, "path": "The lowest found. A lower one may exist.", "stages": [{"saddle_between": "the reactants' complex and the products' complex, by descents on the potential, whose saddle is like this one", "imaginary_mode_cm-1": "1203i", "enthalpy_over_the_free_reactants_at_298_K_kJ_mol": {"ωB97M-V": 107.3, "PW6B95-D3(BJ)": 110.3, "PBE0-D3(BJ)": 102.2, "r²SCAN-D4": 105.4, "range": "8.1 kJ/mol, 8% of their mean size", "signs": "agree"}, "of_which_zero_point_kJ_mol": 0.0, "entropy_at_298_K_J_mol_K": -237.3, "parting": ["H–N 1.27 Å, order 0.43", "Si–O 2.00 Å, order 0.69"], "forming": ["H–O 1.23 Å, order 0.48", "Si–N 1.86 Å, order 0.86"], "charge_on_the_first_reactants_atoms_e": 0.22, "structure_Å": "N 0.00 0.00 0.00; H -0.13 0.59 0.82; H 0.98 -0.81 0.07; C -1.26 -0.34 -0.59; C -1.34 -1.43 -1.46; H -0.45 -2.03 -1.65; C -2.54 -1.72 -2.10; H -2.59 -2.57 -2.79; C -3.67 -0.94 -1.87; H -4.62 -1.17 -2.37; C -3.60 0.14 -0.99; H -4.48 0.76 -0.80; C -2.39 0.45 -0.35; H -2.32 1.31 0.32; O 2.06 -0.90 -0.50; H 2.85 -0.75 0.03; Si 1.22 0.81 -1.15; O 2.43 1.61 -0.39; Si 2.61 3.25 -0.28; H 3.93 3.48 0.37; H 2.61 3.89 -1.62; H 1.55 3.84 0.57; O 1.35 0.21 -2.67; Si 2.19 -1.04 -3.33; H 3.61 -1.03 -2.92; H 2.11 -0.85 -4.80; H 1.57 -2.35 -2.99; O 0.25 2.13 -1.50; Si -0.65 2.47 -2.83; H -1.62 3.53 -2.45; H -1.41 1.28 -3.31; H 0.20 2.98 -3.93"}], "lowest_complexes_found": [{"what": "the reactants' complex", "enthalpy_over_the_free_reactants_at_298_K_kJ_mol": {"ωB97M-V": -32.6, "PW6B95-D3(BJ)": -34.3, "PBE0-D3(BJ)": -31.3, "r²SCAN-D4": -28.2, "range": "6.1 kJ/mol, 19% of their mean size", "signs": "agree"}, "entropy_at_298_K_J_mol_K": -194.2, "parting": ["H–N 1.01 Å, order 0.95", "Si–O 1.64 Å, order 1.28"], "forming": ["H–O 2.23 Å, order 0.00", "Si–N 3.27 Å, order 0.03"], "charge_on_the_first_reactants_atoms_e": 0.1}]}], "rates": {"°C": [100, 200, 300, 400], "log10_rate_constant_cm3_per_molecule_and_s": {"ωB97M-V": [-33.3, -30.1, -28.0, -26.4], "PW6B95-D3(BJ)": [-33.8, -30.5, -28.2, -26.6], "PBE0-D3(BJ)": [-32.6, -29.6, -27.5, -26.0], "r²SCAN-D4": [-33.1, -29.9, -27.8, -26.3], "range": [1.2, 0.9, 0.7, 0.6]}, "ωB97M-V_log10_chance_per_collision": [-23.8, -20.6, -18.5, -17.0], "ωB97M-V_limited_at_300_°C_by": "a saddle", "ωB97M-V_tunnelling_factor_at_the_highest_saddle": [2.9, 1.9, 1.5, 1.3]}, "run_times": ["search over shapes, conformers and spins, with the learned potential OrbMol-v2, 3 runs (3 to 18 atoms): 13 to 70 s each on 4 vCPUs (AMD EPYC, Intel Xeon).", "ωB97X-D3(BJ) relaxations and vibrations, and single points in four functionals, in PySCF, 2 runs (3 to 14 atoms): 18 to 452 s each on 4 vCPUs (AMD EPYC).", "ωB97X-D3(BJ) relaxations and vibrations, and single points in four functionals, in PySCF (18 atoms): 841 s on 16 vCPUs (AMD EPYC).", "search over shapes, conformers and spins, with the learned potential OrbMol-v2 (29 atoms): 130 s on 16 vCPUs (Intel Xeon).", "ωB97X-D3(BJ) relaxations and vibrations, and single points in four functionals, in PySCF (29 atoms): 2,360 s on 32 vCPUs (AMD EPYC).", "search for a reaction's path, with the learned potential OrbMol-v2, 2 runs (32 atoms): 1,513 to 1,744 s each on 16 vCPUs (AMD EPYC).", "ωB97X-D3(BJ) saddle search and vibrations, and single points in four functionals, in PySCF (32 atoms): 3,062 s on 32 vCPUs (AMD EPYC).", "ωB97X-D3(BJ) relaxation of a complex, its vibrations, and single points in four functionals, in PySCF (32 atoms): 4,256 s on 32 vCPUs (AMD EPYC)."]}